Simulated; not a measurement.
{"formula": "Sr3Au7Ge4", "space_group": "Imm2", "property": "plasma frequency and Fermi velocity", "method": {"name": "r²SCAN", "program": "The DFT code and BoltzTraP2 26.3.1", "known_error": "In our tests on 28 metals, its plasma frequencies missed the measured ones by 13% in the median and were mostly too high, most of all in the magnets Fe and FeSn, at 1.7 and 2.6 times the measured."}, "notes": ["BoltzTraP2 interpolated the bands from 818 irreducible k-points. The sums over the Fermi surface are at 300 K, without spin–orbit coupling. The plasma frequency is Drude's, unscreened. All electrons are taken to have one mean free path λ, which isn't calculated. Correlations that make electrons heavier are left out."], "values": {"plasma_frequency_eV": 3.51, "rms_fermi_velocity_1e5_m_per_s": 6.04, "resistivity_times_mean_free_path_1e-16_ohm_m2": 25.2, "lowest_plasma_frequency_eV": 2.86, "highest_plasma_frequency_eV": 4.42, "resistivity_times_mean_free_path_along_best_axis_1e-16_ohm_m2": 16.5, "resistivity_times_mean_free_path_along_worst_axis_1e-16_ohm_m2": 36.6}, "structure": {"cell": {"a": 4.467, "b": 13.599, "c": 9.785}, "sites": [["Sr", "2a", 0, 0, 0], ["Sr", "4d", 0, 0.3118, 0.0026], ["Au", "2a", 0, 0, 0.4968], ["Au", "2b", 0, 0.5, 0.2071], ["Au", "2b", 0, 0.5, 0.7973], ["Au", "4d", 0, 0.1312, 0.7384], ["Au", "4d", 0, 0.3395, 0.6186], ["Ge", "4d", 0, 0.1333, 0.2747], ["Ge", "4d", 0, 0.3205, 0.3547]], "relaxed_in": "r²SCAN", "starting_structure": "a guess, made by putting other elements into another crystal's structure, and relaxing or resizing it with learned potentials"}, "ground_state": {"method": "r²SCAN", "program": "dft", "energy_above_hull_meV_per_atom": 26, "magnetic_order": "none"}, "notes_on_the_results": {"notes": ["The plasma frequency is 4.42 eV along a, 3.06 along c and 2.86 along b, with a root mean square of 3.51. On their own k-mesh, these sums have 0.27 states per eV and atom at the Fermi level.", "The resistivity times λ is 16.5 × 10⁻¹⁶ Ω m² along a, 32.0 along c and 36.6 along b, with a harmonic mean of 25.2."]}, "run_times": {"this_property": ["r²SCAN single point with band energies, 7 runs (14 atoms, 144 k-points): from 32 s (bands at 54 k-points) to 3.9 min (bands at 818 k-points) on 16 vCPUs (Intel Xeon), summing to 13 min.", "BoltzTraP2, band interpolation and Boltzmann transport, 4 runs (14 atoms, 6 bands): from 3 s (54 irreducible k-points) to 7 s (818 irreducible k-points) on 4 vCPUs (AMD EPYC), summing to 21 s.", "Together these used 3.4 vCPU-hours."]}}